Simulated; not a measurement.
{"property": "ideal shear strength", "host": "IrO2", "host_structure": "rutile-type", "load": "shear on (0 0 1) along [0 1 0]", "series": ["Ideal strengths of rutile-type IrO2", "The ideal strength of rutile-type crystals in shear on (0 0 1) along [0 1 0]"], "definition": "The crystal's (0 0 1) planes, whose normal is z, are sheared evenly towards [0 1 0], which is x, with its atoms and the other five stresses relaxed. The ideal strength is the first peak of the true stress against the engineering strain, along a path that keeps the cell's periodicity and the symmetry that the load leaves. It is an upper bound for a crystal with no defects, and real ones usually fail far below it.", "method": "r²SCAN, PBEsol and RPBE each relaxed the crystal and followed its own path, in VASP 6.6.1 (a patched build), in a cell of 6 atoms with 1,458 k-points and Methfessel–Paxton smearing of 0.2 eV. All values are from plane waves to 600 eV and the PAW datasets Ir_sv_GW and O_GW_new. Stresses were corrected for the basis's Pulay stress. An optimiser of ours relaxed whatever the load's symmetry leaves free, until what was left should change the stress by about 1% or 0.02 GPa, though a point, even the peak, can be some 6% high where the crystal is about to give way. The highest point was then nudged, within that symmetry, and relaxed again more tightly. A fall of under 2% or 0.12 GPa isn't counted as a peak. The peak is the highest calculated point, so its strain can be off by half a step, and its stress can be about 2% low. The runs had no spin. r²SCAN's path was tested near its highest stress, and further back if it was unstable there. The test took the phonons by finite displacements (Phonopy), at the 4 wavevectors of a supercell of 24 atoms with 168 k-points, and long waves in every direction from the elastic constants under that stress. It misses instabilities at other wavevectors, and any that has healed by that strain. Wavevectors are in the conventional cell's reciprocal vectors. There is no spin–orbit coupling, zero-point motion or temperature.", "known_errors": "On the cases calculated so far, the main method missed its check against published measurements, most of them taken from abstracts or at second hand: a crystal's lowest limit in shear differed from the stress at an indenter's first pop-in by 38% (1.9 GPa) at the median of 22 crystals, and was the higher in 12, and the order was right in 83% of the pairs whose measurements differ by over 30%. In a sample of cases, a finer k-mesh with less smearing moved most peaks by under 1%, but several metals' by up to 7%. Where a curve pauses, the mesh can also decide whether that pause counts as the first peak, and so change the value severalfold. Single points in a second code, our DFT code, on the same structures gave most peak stresses within 2%, and all over 1 GPa within 6%. A metal's first slope is less certain than its peak. ", "doubts": ["Some of these results are doubtful; see the notes after them."], "peak_stress_GPa": {"r2SCAN": 38.7, "PBEsol": 35.2, "RPBE": 35.2}, "agreement": "The methods span 3.5 GPa, or 10% of their mean size.", "strain_at_the_peak_percent": {"r2SCAN": 35.0, "PBEsol": 35.0, "RPBE": 37.6}, "how_the_path_ends": {"r2SCAN and PBEsol": "The stress passes through a smooth peak.", "RPBE": "The stress falls steeply or the crystal gives way between the peak and a strain of 38.5%."}, "earlier_instability": "In r²SCAN no tested phonon or long wave is clearly unstable at a strain of 35.0%, where the stress is 100% of its highest.", "peak_stress_over_modulus_under_this_load_r2SCAN": 0.331, "unstrained_crystal": {"space_group": "P4_2/mnm (136)", "conventional_cell_to_which_the_indices_refer": {"r2SCAN": {"a_ang": 4.488, "c_ang": 3.161}, "PBEsol": {"a_ang": 4.473, "c_ang": 3.154}, "RPBE": {"a_ang": 4.567, "c_ang": 3.192}}, "modulus_under_this_load_from_the_elastic_constants_r2SCAN_GPa": 117, "the_same_from_a_parabola_through_the_path's_first_three_points_r2SCAN_GPa": 117, "structure_r2SCAN": {"cell_ang": [[0.0, -4.488, 0.0], [4.488, 0.0, 0.0], [0.0, 0.0, 3.161]], "atoms_ang": ["Ir 0.000 0.000 0.000", "Ir 2.244 -2.244 1.581", "O 1.385 -1.385 0.000", "O 3.103 -3.103 0.000", "O 3.629 -0.859 1.581", "O 0.859 -3.629 1.581"]}}, "path_r2SCAN": {"columns": ["strain_percent", "stress_GPa", "energy_meV_per_atom", "volume_change_percent", "strain_along_z_percent", "the_Ir–O_bond_that_stretches_most_ang"], "rows": ["0.0 | 0.0 | 0.0 | 0.0 | 0.0 | 1.994", "1.4 | 1.64 | 0.8 | 0.0 | 0.0 | 1.997", "3.5 | 4.1 | 4.8 | 0.0 | 0.0 | 2.002", "7.0 | 8.21 | 19.2 | -0.2 | -0.1 | 2.012", "10.5 | 12.3 | 43.5 | -0.4 | -0.2 | 2.021", "14.0 | 16.5 | 78.2 | -0.8 | -0.3 | 2.032", "17.5 | 20.6 | 123.8 | -1.5 | -0.5 | 2.043", "21.0 | 24.7 | 179.9 | -2.4 | -0.7 | 2.056", "24.5 | 28.9 | 246.8 | -3.4 | -0.8 | 2.069", "28.0 | 33.0 | 324.8 | -4.5 | -1.0 | 2.082", "31.5 | 36.7 | 412.7 | -5.6 | -1.3 | 2.094", "35.0 | 38.7 | 510.5 | -6.9 | -1.8 | 2.099", "35.9 | 38.6 | 536.8 | -7.3 | -2.0 | 2.097", "36.8 | 36.2 | 565.9 | -8.0 | -2.7 | 2.088", "38.5 | 30.3 | 617.5 | -9.3 | -3.9 | 2.073"]}, "tests_of_stability_r2SCAN": {"columns": ["strain_percent", "lowest_phonon", "stiffness_of_the_softest_long_wave_GPa"], "rows": ["35.0 | 2.08 THz at q = (0.5, 0.5, 0) | 6.7"]}, "path_PBEsol_strain_percent_and_stress_GPa": "0.0 0.0; 1.4 1.57; 3.5 3.94; 7.0 7.87; 10.5 11.8; 14.0 15.8; 17.5 19.7; 21.0 23.6; 24.5 27.5; 28.0 31.1; 31.5 34.1; 34.0 35.2; 35.0 35.2; 35.9 34.8; 36.8 31.2; 38.5 28.0", "path_RPBE_strain_percent_and_stress_GPa": "0.0 0.0; 1.4 1.52; 3.5 3.81; 7.0 7.62; 10.5 11.4; 14.0 15.3; 17.5 19.0; 21.0 22.5; 24.5 26.0; 28.0 29.3; 31.5 32.2; 35.0 34.4; 36.8 35.1; 37.6 35.2; 38.5 31.0", "at_the_highest_stress_r2SCAN": {"space_group": "P2_1/c (14)", "stresses_xx_yy_zz_yz_xz_xy_GPa_tension_positive": [-0.02, 0.0, 0.02, 0.0, 38.7, 0.0], "bonds_in_the_cell_with_their_lengths_unstrained_and_here_ang": ["4 Ir–O: 1.99 to 2.10", "4 Ir–O: 1.96 to 2.02", "4 Ir–O: 1.99 to 1.96"], "structure": {"cell_ang": [[0.0, -4.818, 0.0], [3.962, 0.0, 0.0], [1.106, 0.0, 3.105]], "atoms_ang": ["Ir 0.000 0.000 0.000", "Ir 2.534 -2.409 1.552", "O 1.051 -1.712 0.240", "O 2.911 -3.107 -0.240", "O 3.585 -0.697 1.793", "O 1.483 -4.121 1.312"]}}, "notes_on_the_results": {"doubts": ["At the highest stress, r²SCAN has a state with moments of up to 0.56 μB that is 5.5 meV an atom lower. On the same structure its stress is about 38.8 GPa, against 38.7 without spin."]}, "run_times": ["r²SCAN relaxation of the crystal, in VASP (6 atoms): 349 s on 32 vCPUs (AMD EPYC).", "r²SCAN relaxations along the path, in VASP, 3 runs (6 atoms): 363 to 1,374 s each on 32 vCPUs (AMD EPYC, Intel Xeon).", "r²SCAN single point at the peak, and a trial of moments, in VASP (6 atoms): 290 s on 32 vCPUs (AMD EPYC).", "r²SCAN phonons and stiffness of the unstrained crystal, in VASP (24 atoms): 1,745 s on 32 vCPUs (AMD EPYC).", "r²SCAN phonons and stiffness of the strained crystal, in VASP (24 atoms): 7,576 s on 32 vCPUs (AMD EPYC).", "PBEsol relaxation of the crystal, in VASP (6 atoms): 69 s on 32 vCPUs (AMD EPYC).", "PBEsol relaxations along the path, in VASP (6 atoms): 1,350 s on 32 vCPUs (Intel Xeon).", "RPBE relaxation of the crystal, in VASP (6 atoms): 79 s on 32 vCPUs (Intel Xeon).", "RPBE relaxations along the path, in VASP, 2 runs (6 atoms): 250 to 1,203 s each on 32 vCPUs (AMD EPYC)."]}